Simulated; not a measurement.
{"formula": "ScUTe3", "space_group": "Cmcm", "property": "Bader charges", "method": {"name": "r²SCAN+rVV10, with Bader's analysis of the density", "program": "our DFT code", "known_error": "In our tests on over 100 crystals, our DFT code's and VASP's mean charges of an element differed by 0.01 e in the median, and by about 0.3 e at most, in perchlorates, where our DFT code's match a calculation with all the electrons."}, "notes": ["A Bader charge is not an oxidation state: in a salt it's usually smaller, and in an alloy it also counts how the atoms share the space.", "Our own script averages the atoms' charges, and gives any maximum of the density on a bond between two like atoms of a non-metal or metalloid to those atoms.", "Electrons between the atoms, as in an electride, count as an atom's unless the density has a maximum there.", "The values leave out spin–orbit coupling.", "The remaining notes are on the crystal's structure and ground state.", "A partly filled 5f shell has several states in r²SCAN, and a calculation can end in one that is up to 0.1 eV per atom above the lowest, with another gap and another ranking of the magnetic orders. In our tests, r²SCAN's volumes for metals with moments on uranium ran from 4% too small to 7% too large.", "DFT can miss strong correlation in the 5f bands of uranium, so the real states at the Fermi level may be quite different.", "r²SCAN+rVV10 can give a metal moments that are too large, or that the real one lacks, and can choose the wrong order."], "caution": "The crystal's structure or ground state is in some doubt; see the notes after the results.", "structure": {"cell": {"a": 4.185, "b": 13.699, "c": 10.438}, "sites": [["Sc", "4a", 0, 0, 0], ["U", "4c", 0, 0.2502, 0.25], ["Te", "4c", 0, 0.9209, 0.25], ["Te", "8f", 0, 0.3567, 0.5571]], "relaxed_in": "r²SCAN+rVV10", "starting_structure": "a guess, made by putting other elements into another crystal's structure, and relaxing or resizing it with learned potentials"}, "values": {"mean_charges_e": {"Sc": 1.67, "U": 1.69, "Te": -1.12}, "mean_basin_volumes_Å3": {"Sc": 11.7, "U": 23.7, "Te": 38.1}}, "ground_state": {"method": "r²SCAN+rVV10", "program": "our DFT code", "energy_above_hull_meV_per_atom": 0, "magnetic_order": "ferromagnetic", "kind_of_order_is_decided_in_this_method": false}, "notes_on_the_results": {"notes": ["The remaining notes are on the crystal's structure and ground state.", "The ground state's moments on uranium are the spins alone, without the orbital moments that spin–orbit coupling brings. The real moments on uranium, and their order, may be quite different, and in many such metals they vanish.", "The magnetic order is undecided, since the lowest states are too close to rank with confidence."]}, "run_times": {"this_property": ["Our DFT code, r²SCAN+rVV10 single point with Bader charges (10 atoms, 320 k-points, spin-polarised): 43 s on 16 vCPUs (Intel Xeon)."]}}